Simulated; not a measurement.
{"material": "C2/c Ta₂O₅(100) on R-3 MgTiO₃(01-12)", "family": "junctions of semiconductors and insulators", "design": {"substrate": "MgTiO3", "film": "Ta2O5", "fit": 1}, "method": "One abrupt interface between two stoichiometric slabs in vacuum, at 0 K, with the film strained to the substrate. Indices are on the axes of each space group's standard setting. Each crystal was relaxed beforehand in r²SCAN+rVV10 in VASP. The learned potential PET-MAD ranked its faces and endings, and with D3 chose the arrangement, and but for magnetic metals and some other magnets set the film's thinning and inner displacements and each slab's far face, which DFT holds as they are. r²SCAN+rVV10 in our DFT code (PAW, 480 eV, dipole correction) relaxed up to 6 Å on each side of the interface, and the same atoms of each slab alone, for up to three pairs of endings. The values are those of the pair with the highest work of separation less the cost of its two cuts, which is the potential's less what the bare slabs gain in DFT. Band edges are those of the unstrained bulk crystals in HSE06, plus any spin–orbit shift from r²SCAN in VASP, lined up by the atoms' potentials in each slab's middle, and followed to the interface along any field there.", "check_against_measurements": {"summary": "The valence offsets were compared with published measurements on 103 pairs, whatever face was measured, and the conduction offsets on 40, many of them derived from measured gaps. They were 0.91 and 0.93 eV off (root mean square). Half of the valence offsets were within 0.38 eV, but 19 missed by over 1 eV, and the worst by 3.9 eV. Sorted afterwards, those with a face that is said to be made neutral by a partly filled plane, or with a warning of a field, did no better than predicting no change, and those with a gap of over 6 eV were about 1.2 eV off. The work and the dipole are unchecked. About a fifth of the library was added after this comparison: most of its magnets, ordered alloys and semimetals, every crystal of over 24 atoms, and those with Pr, Nd or a noble gas.", "properties": {"valence offset": {"bar": "missed, with a mean error in a change of 0.92 eV, against a bar of 0.35 and 1.76 for predicting no change", "least_change_taken_as_resolved": "0.95 eV"}, "conduction offset": {"bar": "missed, with a mean error in a change of 0.70 eV, against a bar of 0.35 and 1.42 for predicting no change", "least_change_taken_as_resolved": "0.95 eV"}}}, "known_limit": "Our DFT code often warns that a k-mesh, which is shifted off Γ, lacks the crystal's symmetry. For 107 bulk crystals with that warning, the HSE06 gaps were within 0.1 eV of VASP's. Its effect on the slabs is untested.", "warnings": ["This is the B form of Ta₂O₅, which is made under pressure, and not the form of usual films.", "Nothing tests how far the two crystals would react in time, or whether this interface could be grown. Other faces, endings or oxygen contents can give very different values."], "substrate": {"formula": "MgTiO3", "space_group": "R-3", "lattice_lengths_A": [5.045, 5.045, 13.805], "face": "(01-12)", "cells_in_the_ending": 1, "outer_planes_before_relaxing": "O₂, MgTi at 0.4 Å, O₂ at 1.2 Å, MgTiO at 2.1 Å", "on_the_relaxed_bare_face": "each element's outermost atom lies at a depth of 0.0 Å for O, 0.4 Å for Mg and 0.5 Å for Ti", "hse06_gap_eV": 5.27, "r2scan_rvv10_gap_without_spin_orbit_coupling_eV": 4.02, "spin_orbit_coupling_included": false, "bare_ionisation_energy_eV": 7.64, "bare_electron_affinity_eV": 2.37}, "film": {"formula": "Ta2O5", "space_group": "C2/c", "lattice_lengths_A": [12.798, 4.838, 5.511], "face": "(100)", "cells_in_the_ending": 1, "outer_planes_before_relaxing": "O₂, Ta₂ at 0.8 Å, O₂ at 1.2 Å, O₂ at 2.5 Å", "on_the_relaxed_bare_face": "each element's outermost atom lies at a depth of 0.0 Å for O and 0.7 Å for Ta", "note": "The lattice lengths are the unstrained crystal's, and the bare levels the strained film's.", "hse06_gap_eV": 4.69, "r2scan_rvv10_gap_without_spin_orbit_coupling_eV": 3.68, "spin_orbit_coupling_included": true, "bare_ionisation_energy_eV": 8.82, "bare_electron_affinity_eV": 4.13}, "fit": "1 cell of Ta₂O₅(100) on 1 of MgTiO₃(01-12), with [010] along [2-1-10], in 27.5 Å² and 92 atoms; the film is strained by +4.3% and −1.2% in the plane and −1.1% along its normal", "values": {"valence_offset_eV": 0.65, "conduction_offset_eV": 0.07, "work_of_separation_J_per_m2": 2.61, "shortest_distance_across_A": 1.92, "interface_dipole_eV": 1.83, "alignment": "between types I and II, as the two conduction edges are nearly level"}, "standard_errors": {}, "definitions": {"valence_offset_eV": "The film's valence edge less the substrate's.", "conduction_offset_eV": "The film's conduction edge less the substrate's.", "work_of_separation_J_per_m2": "The energy to part the interface into two relaxed slabs, with the film still strained.", "shortest_distance_across_A": "The shortest distance between an atom of the substrate and one of the film.", "interface_dipole_eV": "How far joining raises the film's levels against the substrate's, from where a common vacuum level puts them."}, "search": ["the learned potential PET-MAD, with D3's dispersion, relaxed 32 placings, and has a work of separation of 2.59 J/m² for this one", "MgTiO₃ ends, before relaxing and in one cell of its face, in O₂, MgTi at 0.4 Å, O₂ at 1.2 Å, MgTiO at 2.1 Å", "Ta₂O₅ ends, before relaxing and in one cell of its face, in O₂, Ta₂ at 0.8 Å, O₂ at 1.2 Å, O₂ at 2.5 Å"], "other_endings": [], "bonding": "shortest distance across 1.92 Å (O–Ti, the film's atom first); contacts within 1.17 times their covalent radii and 0.7 Å of both atoms' shortest: O–Ti 3.6 per nm² at 1.92 Å, O–Mg 3.6 per nm² at 2.00 Å, Ta–O 7.3 per nm² at 2.05–2.25 Å", "structure": {"cell_A": [[5.045, 0.0, 0.0], [0.0, 5.446, 0.0], [0.0, 0.0, 50.4]], "symbols": "O O Ti Mg O O Mg Ti O O O O Ti Mg O O Mg Ti O O O O Ti Mg O O Mg Ti O O O O Ti Mg O O Mg Ti O O O O Ti Mg O O Mg Ti O O O O Ta Ta O O O O O O Ta Ta O O O O Ta Ta O O O O O O Ta Ta O O O O Ta Ta O O O O O O Ta Ta O O", "substrate_atoms": 50, "positions_from_the_learned_potential_A": [[4.34, 3.89, 7.37], [3.44, 1.09, 7.49], [4.86, 0.08, 7.89], [2.65, 2.95, 7.8], [1.06, 1.64, 8.36], [1.58, 4.52, 8.52], [0.07, 3.15, 9.26], [2.42, 0.56, 9.25], [4.2, 5.25, 9.62], [3.24, 2.48, 9.74], [1.81, 0.66, 11.0], [0.85, 3.35, 11.14], [2.54, 2.6, 11.44], [5.04, 5.29, 11.46], [3.51, 4.0, 12.18], [4.06, 1.43, 12.26], [2.52, 0.13, 12.99], [5.04, 2.84, 12.99], [1.68, 2.08, 13.28], [0.7, 4.78, 13.4], [4.35, 2.99, 14.72], [3.36, 0.24, 14.84], [0.0, 4.92, 15.12], [2.52, 2.19, 15.13], [0.98, 0.89, 15.86], [1.54, 3.77, 15.95], [0.0, 2.47, 16.68], [2.52, 5.18, 16.68], [4.2, 4.41, 16.97], [3.22, 1.67, 17.09], [1.83, 5.33, 18.41], [0.84, 2.58, 18.53], [2.52, 1.81, 18.82], [5.04, 4.52, 18.82], [3.51, 3.21, 19.54], [4.06, 0.66, 19.65], [2.53, 4.8, 20.37], [5.04, 2.06, 20.37], [1.68, 1.31, 20.65], [0.69, 4.0, 20.77], [4.35, 2.21, 22.1], [3.37, 4.89, 22.23], [0.04, 4.14, 22.49], [2.52, 1.42, 22.52], [0.98, 0.12, 23.17], [1.55, 3.03, 23.29], [5.02, 1.66, 24.05], [2.55, 4.42, 24.03], [4.22, 3.64, 24.39], [3.19, 0.85, 24.46], [1.37, 4.38, 43.03], [1.18, 1.66, 43.03], [2.43, 2.94, 42.3], [0.12, 0.22, 42.3], [3.71, 1.48, 42.39], [3.89, 4.21, 42.39], [0.65, 0.27, 40.48], [1.91, 2.99, 40.48], [4.09, 2.15, 39.12], [3.52, 4.87, 39.12], [0.02, 0.65, 38.73], [2.54, 3.37, 38.73], [0.92, 4.28, 37.96], [1.64, 1.56, 37.96], [4.16, 0.49, 36.84], [3.45, 3.22, 36.84], [0.01, 4.12, 36.06], [2.56, 1.4, 36.06], [1.03, 2.66, 35.68], [1.54, 5.38, 35.68], [3.27, 1.81, 34.34], [4.34, 4.53, 34.34], [1.54, 3.69, 32.99], [1.03, 0.97, 32.99], [2.56, 2.22, 32.6], [0.01, 4.94, 32.61], [3.45, 0.4, 31.83], [4.16, 3.13, 31.83], [1.64, 2.06, 30.7], [0.92, 4.79, 30.71], [2.53, 0.25, 29.91], [0.02, 2.97, 29.96], [3.52, 4.19, 29.55], [4.08, 1.48, 29.55], [0.7, 3.4, 28.22], [1.88, 0.62, 28.18], [4.08, 5.23, 26.73], [3.51, 2.53, 26.74], [0.02, 3.68, 26.49], [2.51, 1.01, 26.39], [0.92, 1.94, 25.79], [1.6, 4.62, 25.69]], "relaxed_positions_A": [[4.34, 3.89, 7.37], [3.44, 1.09, 7.49], [4.86, 0.08, 7.89], [2.65, 2.95, 7.8], [1.06, 1.64, 8.36], [1.58, 4.52, 8.52], [0.07, 3.15, 9.26], [2.42, 0.56, 9.25], [4.2, 5.25, 9.62], [3.24, 2.48, 9.74], [1.81, 0.66, 11.0], [0.85, 3.35, 11.14], [2.54, 2.6, 11.44], [5.04, 5.29, 11.46], [3.51, 4.0, 12.18], [4.06, 1.43, 12.26], [2.52, 0.13, 12.99], [5.04, 2.84, 12.99], [1.68, 2.08, 13.28], [0.7, 4.78, 13.4], [4.35, 2.99, 14.72], [3.36, 0.24, 14.84], [0.0, 4.92, 15.12], [2.52, 2.19, 15.13], [0.98, 0.89, 15.86], [1.54, 3.77, 15.95], [0.0, 2.47, 16.68], [2.52, 5.18, 16.68], [4.2, 4.41, 16.97], [3.22, 1.67, 17.09], [1.83, 5.33, 18.41], [0.84, 2.58, 18.53], [2.52, 1.81, 18.82], [5.04, 4.52, 18.82], [3.51, 3.21, 19.55], [4.06, 0.66, 19.65], [2.53, 4.8, 20.37], [5.04, 2.06, 20.38], [1.68, 1.31, 20.66], [0.69, 4.0, 20.77], [4.35, 2.21, 22.1], [3.37, 4.89, 22.24], [0.04, 4.14, 22.5], [2.52, 1.42, 22.52], [0.98, 0.12, 23.19], [1.55, 3.03, 23.3], [5.02, 1.66, 24.06], [2.56, 4.43, 24.04], [4.22, 3.64, 24.41], [3.18, 0.86, 24.47], [1.37, 4.38, 43.04], [1.18, 1.66, 43.04], [2.43, 2.94, 42.31], [0.12, 0.22, 42.31], [3.7, 1.48, 42.4], [3.89, 4.21, 42.4], [0.65, 0.27, 40.5], [1.9, 2.99, 40.49], [4.09, 2.15, 39.13], [3.52, 4.87, 39.13], [0.02, 0.65, 38.75], [2.54, 3.37, 38.75], [0.92, 4.28, 37.98], [1.64, 1.56, 37.98], [4.16, 0.49, 36.85], [3.44, 3.22, 36.85], [0.0, 4.12, 36.08], [2.56, 1.4, 36.08], [1.03, 2.66, 35.7], [1.54, 5.38, 35.69], [3.27, 1.81, 34.35], [4.34, 4.53, 34.35], [1.54, 3.69, 33.0], [1.02, 0.97, 33.0], [2.56, 2.22, 32.62], [0.01, 4.94, 32.62], [3.45, 0.4, 31.84], [4.16, 3.13, 31.84], [1.64, 2.07, 30.71], [0.92, 4.79, 30.71], [2.52, 0.26, 29.92], [0.02, 2.98, 29.96], [3.52, 4.21, 29.57], [4.08, 1.49, 29.56], [0.71, 3.4, 28.22], [1.87, 0.62, 28.19], [4.07, 5.22, 26.74], [3.51, 2.52, 26.76], [0.02, 3.69, 26.5], [2.5, 1.01, 26.4], [0.92, 1.93, 25.79], [1.61, 4.61, 25.7]], "largest_force_eV_per_A": 0.047}, "run_times": ["structure search with the learned potential PET-MAD and D3 (92 atoms): 258 s on 16 vCPUs (AMD EPYC).", "r²SCAN+rVV10 potentials and edges of a bulk crystal in our DFT code, 2 runs (10 to 14 atoms): 5 to 9 s each on 16 vCPUs (AMD EPYC, Intel Xeon).", "HSE06 band edges of a bulk crystal in our DFT code, 2 runs (10 to 14 atoms): 7 to 10 s each on 16 vCPUs (AMD EPYC).", "r²SCAN+rVV10 relaxation of a slab in our DFT code, 3 runs (42 to 92 atoms): 57 to 158 s each on 16 vCPUs (Intel Xeon).", "r²SCAN+rVV10 single point of a slab in our DFT code, 3 runs (42 to 92 atoms): 16 to 77 s each on 16 vCPUs (Intel Xeon)."]}